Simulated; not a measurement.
{"property": "nucleation of a metal on a surface: a small cluster, flat against heaped", "metal": "Ir", "atoms": 4, "substrate": "Pt(111)", "series": ["Ir clusters on Pt(111), by the number of atoms", "Clusters of 4 atoms on Pt(111), by the metal", "Clusters of 4 Ir atoms, by the substrate"], "slab": "The slab was cut from the bulk crystal, and its lowest 32 atoms are held. Its cell has 64 atoms.", "method": "Plane-wave PAW DFT, with a dipole correction, a 3×3 k-mesh and 0.15 eV of Gaussian smearing, from which the energies are extrapolated to none. r²SCAN+rVV10 (cutoff 570 eV) chose the structures. RPBE (420 eV) and PBEsol (420 eV) relaxed those again wherever they give a value, with no wider search. Each of these has its own lattice constant. In the DFT code each final energy had a search for lower electronic states with collinear spins, which doesn't try every magnetic order. There is no spin–orbit, zero-point or thermal term, and no vibrations were calculated. The free atom is in each method's lowest state, which needn't be the real atom's.", "search": "The learned potentials PET-MAD-S v1.6.0 and PET-OMat-S v1.0.0 (with D3) relaxed 200 random, grown and altered starts, and any that split or came within 4.3 Å of its periodic image was dropped. r²SCAN+rVV10 at 450 eV on a 2×2 k-mesh shifted off Γ began to relax 15 of their low structures, and went on with 4, of which 3 had the full settings. A potential also chose some of the relaxations' steps, but every structure here ends on DFT's own forces (at most 0.06 eV/Å, or 0.08 in the other relaxed methods).", "definitions": "A cluster is heaped if an atom sits on top of others, or stands over 1.2 Å above one and clearly further from the slab, so an upright one counts. Any other is called flat, and can be tilted, puckered or even three-dimensional. Either may be a saddle. One under which a bond of the slab has parted counts apart, as reacted. Reactions, alloying and defects weren't searched for. But for their difference, the energies are of the lower of flat and heaped, and a positive binding is a gain.", "known_errors": "This method missed our own marks against measurements. In r²SCAN+rVV10, dimers' binding on metals had a median error of 47% (0.09 eV; always guessing the measured median gives 34%), too strong in 6 of 14, with the right sign in 10 of 11 changes over 0.1 eV. Lone atoms' binding, nearly all on metals, had a median error of 26% (0.53 eV; always guessing the measured median gives 15%), too strong in 21 of 26, with the right sign in 48 of 62 changes over 0.1 eV. Whether the flat cluster of six is the lower gave the observed wetting in 50 of 59 pairs, and wrongly said 'wets' in 9 and 'does not wet' in 0, while guessing that metals alone are wetted gets 50. No nitride, silica or passivated face was among these. A search of twice the effort from another seed, on 25 random pairs of this sort, ended over 0.1 eV lower for 8 of 129 structures and as much higher for 1 (by at most 1.2 eV, or 11% of that one's binding against free atoms). It found 6 forms that the first hadn't, and missed 3. With a denser mesh (and a metal one layer thicker) or a wider sheet, the binding per atom of 12 clusters of four against free atoms moved by at most 0.09 eV (2%). Heaped less flat moved by at most 0.11 eV (10% of its mean size), but for one case whose new search missed the lowest heap, by 2.0 eV.", "doubts": ["Some of these results are doubtful; see the notes after them."], "energies_eV": {"heaped less flat, for the whole cluster (positive if flat is lower)": {"r²SCAN+rVV10": 0.59, "RPBE": 0.19, "PBEsol": 0.39}, "binding per atom, against lone adatoms": {"r²SCAN+rVV10": 0.9, "RPBE": 0.78, "PBEsol": 1.07}, "binding of the last atom, against a lone adatom": {"r²SCAN+rVV10": 1.41, "RPBE": 1.06, "PBEsol": 1.56}, "energy per atom over the bulk metal": {"r²SCAN+rVV10": 1.64, "RPBE": 1.44, "PBEsol": 1.73}, "binding per atom, against free atoms": {"r²SCAN+rVV10": 5.93, "RPBE": 5.09, "PBEsol": 6.65}, "binding against two clusters, of 2 and 2 atoms": {"r²SCAN+rVV10": 1.64, "RPBE": 1.35, "PBEsol": 1.85}}, "agreement_on_the_sign": {"heaped less flat, for the whole cluster (positive if flat is lower)": "all 3 methods agree", "binding per atom, against lone adatoms": "all 3 methods agree"}, "structures_in_r²SCAN+rVV10": {"surface_cell_ang": [[11.1, 0.0], [5.55, 9.62]], "flat": {"shape": "planar", "raised_atoms": 0, "distances_between_neighbours_ang": [2.41, 2.42, 2.42, 2.43], "each_atom's_nearest_in_the_slab_ang": ["Pt 2.53, Pt 2.70, Pt 2.70", "Pt 2.58, Pt 2.66, Pt 2.68", "Pt 2.53, Pt 2.70, Pt 2.70", "Pt 2.58, Pt 2.66, Pt 2.67"], "heights_over_the_clean_slab's_highest_atom_but_H_ang": [2.0, 1.99, 2.0, 1.99], "largest_move_of_a_slab_atom_but_H_ang": 0.26, "bader_charge_e": 0.4, "atoms'_Hirshfeld_moments_muB": [0.8, 1.0, 0.8, 1.0], "moment_of_the_cell_muB": 8.1, "work_function_eV": 5.27, "binding_within_the_cluster_lifted_off_and_frozen_eV": 13.08, "binding_of_that_frozen_cluster_to_the_slab_eV": 10.66, "distance_to_its_periodic_image_ang": 7.9, "atoms_from_its_middle_ang": ["Ir 1.65 0.44 0.00", "Ir -0.44 1.65 0.00", "Ir 0.44 -1.65 0.00", "Ir -1.65 -0.45 0.00"], "nearest_slab_atoms_ang": ["Pt 0.78 1.22 -2.24", "Pt -0.66 -1.28 -2.24", "Pt -2.20 1.28 -1.96", "Pt -3.47 -1.23 -1.80", "Pt -0.66 3.63 -1.80", "Pt 2.28 -1.31 -1.95", "Pt 0.74 -3.66 -1.78", "Pt 3.54 1.19 -1.77"]}, "heaped": {"shape": "three-dimensional", "raised_atoms": 1, "distances_between_neighbours_ang": [2.43, 2.43, 2.43, 2.59, 2.59, 2.59], "each_atom's_nearest_in_the_slab_ang": ["Pt 2.55, Pt 2.55, Pt 2.63", "Pt 2.55, Pt 2.55, Pt 2.63", "Pt 4.08", "Pt 2.55, Pt 2.55, Pt 2.63"], "heights_over_the_clean_slab's_highest_atom_but_H_ang": [1.95, 1.95, 3.86, 1.95], "largest_move_of_a_slab_atom_but_H_ang": 0.22, "bader_charge_e": 0.38, "atoms'_Hirshfeld_moments_muB": [0.6, 0.6, 0.2, 0.6], "moment_of_the_cell_muB": 8.8, "work_function_eV": 4.9, "binding_within_the_cluster_lifted_off_and_frozen_eV": 11.7, "binding_of_that_frozen_cluster_to_the_slab_eV": 11.45, "distance_to_its_periodic_image_ang": 8.5, "atoms_from_its_middle_ang": ["Ir 1.29 0.75 -0.48", "Ir 0.00 -1.49 -0.48", "Ir 0.00 0.00 1.43", "Ir -1.29 0.75 -0.48"], "nearest_slab_atoms_ang": ["Pt 1.45 -2.48 -2.32", "Pt -1.42 2.50 -2.32", "Pt -2.88 -0.02 -2.32", "Pt 2.88 -0.02 -2.32", "Pt -1.46 -2.48 -2.32", "Pt 1.42 2.50 -2.32", "Pt 0.00 0.00 -2.65"]}}, "lone_adatom": {"binding_against_the_free_atom_eV": {"r²SCAN+rVV10": 5.04, "RPBE": 4.31, "PBEsol": 5.58}, "in_r²SCAN+rVV10": {"each_atom's_nearest_in_the_slab_ang": ["Pt 2.43, Pt 2.43, Pt 2.43"], "heights_over_the_clean_slab's_highest_atom_but_H_ang": [1.67], "largest_move_of_a_slab_atom_but_H_ang": 0.25, "bader_charge_e": 0.13, "atoms'_Hirshfeld_moments_muB": [1.4], "moment_of_the_cell_muB": 8.5, "work_function_eV": 5.34}}, "free_atom's_unpaired_electrons": {"r²SCAN+rVV10": 3.0, "RPBE": 3.0, "PBEsol": 3.0}, "bulk_metal_cohesive_energy_eV": {"r²SCAN+rVV10": 7.58, "RPBE": 6.53, "PBEsol": 8.38}, "clean_slab_in_r²SCAN+rVV10": {"work_function_eV": 5.83}, "other_runs": "Those of the lone adatom, the clean slab and the other references are in this pair's record of two atoms, and each smaller cluster's in its own.", "notes_on_the_results": {"doubts": ["Under the lone adatom, the slab's own moment changed by +7 μB in r²SCAN+rVV10.", "Under the heaped cluster, the slab's own moment changed by +7 μB in r²SCAN+rVV10.", "The program questioned the state or energy of the flat cluster of 3 in r²SCAN+rVV10 (unconfirmed_state), the flat cluster in r²SCAN+rVV10 (unconfirmed_state) and the clean slab in r²SCAN+rVV10 (unconfirmed_nonmagnetic_state)."]}, "run_times": ["search for a cluster's structures on the learned potential PET-MAD-S v1.6.0 (68 atoms): 576 s on 8 vCPUs (AMD EPYC).", "search for a cluster's structures on the learned potential PET-OMat-S v1.0.0 (68 atoms): 255 s on 8 vCPUs (AMD EPYC).", "r²SCAN+rVV10 points of a first look at a cluster (first steps chosen on PET-MAD-S v1.6.0, corrected to them), in the DFT code, 10 runs (68 atoms): 218 to 1,092 s each on 8 vCPUs (AMD EPYC, Intel Xeon).", "r²SCAN+rVV10 points of a first look at a cluster (first steps chosen on PET-OMat-S v1.0.0, corrected to them), in the DFT code, 5 runs (68 atoms): 277 to 762 s each on 8 vCPUs (AMD EPYC, Intel Xeon).", "r²SCAN+rVV10 points that relax a cluster, with the search for lower states (first steps chosen on PET-MAD-S v1.6.0, corrected to them), in the DFT code, 2 runs (68 atoms): 1,502 to 1,948 s each on 16 vCPUs (AMD EPYC).", "r²SCAN+rVV10 points that relax a cluster, with the search for lower states (first steps chosen on PET-OMat-S v1.0.0, corrected to them), in the DFT code (68 atoms): 1,232 s on 16 vCPUs (Intel Xeon).", "RPBE points that relax a cluster, with the search for lower states (first steps chosen on PET-MAD-S v1.6.0, corrected to them), in the DFT code, 2 runs (68 atoms): 720 to 1,020 s each on 16 vCPUs (AMD EPYC, Intel Xeon).", "PBEsol points that relax a cluster, with the search for lower states (first steps chosen on PET-MAD-S v1.6.0, corrected to them), in the DFT code, 2 runs (68 atoms): 320 to 509 s each on 16 vCPUs (AMD EPYC).", "r²SCAN+rVV10 single points of a cluster lifted off its slab, with the search for lower states, in the DFT code, 2 runs (4 atoms): 417 to 662 s each on 8 vCPUs (Intel Xeon)."]}